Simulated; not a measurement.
{"formula": "CmS2", "space_group": "P2_1/c", "property": "magnetic ground state among collinear orders", "method": {"name": "r²SCAN", "program": "dft", "known_error": "On compounds of Ce, Yb and the actinides in our tests, it told rightly whether a magnet has a net moment or is an antiferromagnet in 29 of 41, and gave moments to 30 of 43 that have no magnetic order."}, "notes": ["The moments are spins alone, and a site's is that within a sphere whose radius is about 0.4 of its atom's shortest bond.", "The values with spin–orbit coupling rest on a further run, with no atom moved and the spins started along c. All the others leave it out.", "Nearly all the compounds of Cm from which the hull is built are copies of like elements' compounds, so a missing competing phase is likelier than usual."], "caution": "Some of these results are doubtful; see the notes after them.", "values": {"magnetic_order": "antiferromagnetic", "kind_of_order_is_decided_in_this_method": true, "net_moment_μB_per_formula_unit": 0.0, "site_moments_μB": {"Cm": [6.71, -6.71]}, "with_spin_orbit": {"sizes_of_spin_moments_μB": {"Cm": 6.53}}, "without_it_on_the_same_k_points": {"sizes_of_spin_moments_μB": {"Cm": 6.71}}, "list_of_orders": [{"order": "the ground state's order (spins opposed in 3/4 of the Cm–Cm pairs at 4.00 Å, all at 4.48 Å, none at 5.17 Å, half at 5.22 Å, 2/3 at 5.42 Å and half at 5.89 Å)", "energy_meV_per_magnetic_atom": -8.6}, {"order": "spins opposed in half of the Cm–Cm pairs at 4.00 Å, none at 4.48 Å, all at 5.17 Å, none at 5.22 Å, all at 5.42 Å and all at 5.89 Å", "energy_meV_per_magnetic_atom": -8.6}, {"order": "spins opposed in half of the Cm–Cm pairs at 4.00 Å, all at 4.48 Å, all at 5.17 Å, none at 5.22 Å, all at 5.42 Å and all at 5.89 Å", "energy_meV_per_magnetic_atom": -7.9}, {"order": "spins opposed in 3/4 of the Cm–Cm pairs at 4.00 Å, none at 4.48 Å, none at 5.17 Å, half at 5.22 Å, 2/3 at 5.42 Å and half at 5.89 Å", "energy_meV_per_magnetic_atom": -7.6}, {"order": "parallel spins", "energy_meV_per_magnetic_atom": 0}]}, "structure": {"cell": {"a": 8.022, "b": 3.997, "c": 7.984, "beta": 90.03}, "sites": [["Cm", "4e", 0.2243, 0.2085, 0.3692], ["S", "4e", 0.132, 0.7364, 0.1256], ["S", "4e", 0.4968, 0.6568, 0.3915]], "relaxed_in": "r²SCAN", "starting_structure": "a guess, made by putting other elements into another crystal's structure, with its cell estimated from like compounds, by learned potentials and a fit to DFT's volumes"}, "ground_state": {"method": "r²SCAN", "program": "dft", "energy_above_hull_meV_per_atom": 2}, "notes_on_the_results": {"notes": ["By their coarse meshes of k-points, the list's energies can be several meV off.", "Spins are opposed in 3/4 of the Cm–Cm pairs at 4.00 Å and in all at 4.48 Å. The spins form alternating (1 1 −1) layers, 1.0 to 1.2 Å apart. The pairs that S bridges at over 140° are Cm–S–Cm at 5.42 Å (149°) and 5.89 Å (152°), half opposed.", "This is the lowest state found from 15 collinear starts. The list's distances and energies, per Cm, are from rougher runs with fewer k-points, on the structure relaxed from parallel spins. With the full k-points, and relaxed only where that promised a gain, this state lies 8.5 meV per Cm below parallel spins. Relaxing this order promised next to no gain, so its structure is the one to which the parallel start relaxed. The list leaves out further states, from −7.4 up.", "At its size, the gap in r²SCAN is typically 20 to 40% too narrow, by our tests, and can be under half the real one."]}}